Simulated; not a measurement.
{"property": "nucleation of a metal on a surface: a small cluster, flat against heaped", "metal": "Nb", "atoms": 2, "substrate": "monolayer WSe₂", "series": ["Nb clusters on monolayer WSe₂, by the number of atoms", "Clusters of 2 atoms on monolayer WSe₂, by the metal", "Clusters of 2 Nb atoms, by the substrate"], "slab": "It's one free-standing layer. Its cell has 48 atoms.", "method": "Plane-wave PAW DFT, with a dipole correction, a 2×2 k-mesh and 0.03 eV of Gaussian smearing, from which the energies are extrapolated to none. r²SCAN+rVV10 (cutoff 450 eV) chose the structures. PBEsol (420 eV) and rev-vdW-DF2 (420 eV) relaxed those again wherever they give a value, with no wider search. Each of these has its own lattice constant. HSE06+D3(BJ) (420 eV) gives single points on r²SCAN+rVV10's structures. In the DFT code each final energy had a search for lower electronic states with collinear spins, which doesn't try every magnetic order. There is no spin–orbit, zero-point or thermal term, and no vibrations were calculated. The free atom is in each method's lowest state, which needn't be the real atom's.", "search": "The learned potentials PET-MAD-S v1.6.0 and PET-OMat-S v1.0.0 (with D3) and a third one relaxed 350 random, grown and altered starts, and any that split or came within 4.3 Å of its periodic image was dropped. r²SCAN+rVV10 at 450 eV on a 1×1 k-mesh shifted off Γ began to relax 15 of their low structures, and went on with 8, of which 3 had the full settings. A potential also chose some of the relaxations' steps, but every structure here ends on DFT's own forces (at most 0.06 eV/Å, or 0.08 in the other relaxed methods).", "definitions": "A cluster is heaped if an atom sits on top of others, or stands over 1.2 Å above one and clearly further from the slab, so an upright one counts. Any other is called flat, and can be tilted, puckered or even three-dimensional. Either may be a saddle. One under which a bond of the slab has parted counts apart, as reacted. Reactions, alloying and defects weren't searched for. But for their difference, the energies are of the lower of flat and heaped, and a positive binding is a gain.", "known_errors": "This method missed our own marks against measurements. In r²SCAN+rVV10, dimers' binding on metals had a median error of 47% (0.09 eV; always guessing the measured median gives 34%), too strong in 6 of 14, with the right sign in 10 of 11 changes over 0.1 eV. Lone atoms' binding, nearly all on metals, had a median error of 26% (0.53 eV; always guessing the measured median gives 15%), too strong in 21 of 26, with the right sign in 48 of 62 changes over 0.1 eV. Whether the flat cluster of six is the lower gave the observed wetting in 50 of 59 pairs, and wrongly said 'wets' in 9 and 'does not wet' in 0, while guessing that metals alone are wetted gets 50. No nitride, silica or passivated face was among these. A search of twice the effort from another seed, on 25 random pairs of this sort, ended over 0.1 eV lower for 8 of 129 structures and as much higher for 1 (by at most 1.2 eV, or 11% of that one's binding against free atoms). It found 6 forms that the first hadn't, and missed 3. With a denser mesh (and a metal one layer thicker) or a wider sheet, the binding per atom of 12 clusters of four against free atoms moved by at most 0.09 eV (2%). Heaped less flat moved by at most 0.11 eV (10% of its mean size), but for one case whose new search missed the lowest heap, by 2.0 eV.", "doubts": ["Some of these results are doubtful; see the notes after them."], "energies_eV": {"heaped less flat, for the whole cluster (positive if flat is lower)": {"r²SCAN+rVV10": 0.43, "PBEsol": 0.53, "rev-vdW-DF2": 0.44, "HSE06+D3(BJ)": 0.51}, "binding per atom, against lone adatoms": {"r²SCAN+rVV10": 0.99, "HSE06+D3(BJ)": 0.93}, "binding of the last atom, against a lone adatom": {"r²SCAN+rVV10": 1.98, "HSE06+D3(BJ)": 1.86}, "energy per atom over the bulk metal": {"r²SCAN+rVV10": 4.08, "PBEsol": 4.13, "rev-vdW-DF2": 3.98}, "binding per atom, against free atoms": {"r²SCAN+rVV10": 2.67, "PBEsol": 3.58, "rev-vdW-DF2": 3.37, "HSE06+D3(BJ)": 2.87}}, "agreement_on_the_sign": {"heaped less flat, for the whole cluster (positive if flat is lower)": "all 4 methods agree", "binding per atom, against lone adatoms": "all 4 methods agree"}, "structures_in_r²SCAN+rVV10": {"surface_cell_ang": [[13.2, 0.0], [6.6, 11.43]], "flat": {"shape": "a line", "raised_atoms": 0, "distances_between_neighbours_ang": [2.19], "each_atom's_nearest_in_the_slab_ang": ["Se 2.52", "Se 2.64, Se 2.64, Se 2.80"], "heights_over_the_clean_slab's_highest_atom_but_H_ang": [2.53, 1.83], "largest_move_of_a_slab_atom_but_H_ang": 0.11, "bader_charge_e": 0.72, "atoms'_Hirshfeld_moments_muB": [1.4, -1.0], "moment_of_the_cell_muB": 0.0, "highest_filled_and_lowest_empty_level_on_the_mesh_from_the_vacuum_eV": [-3.86, -3.32], "binding_within_the_cluster_lifted_off_and_frozen_eV": 3.44, "binding_of_that_frozen_cluster_to_the_slab_eV": 1.91, "distance_to_its_periodic_image_ang": 11.5, "atoms_from_its_middle_ang": ["Nb -0.90 0.52 0.35", "Nb 0.90 -0.52 -0.35"], "nearest_slab_atoms_ang": ["Se -0.94 0.54 -2.17", "Se 0.77 -2.46 -2.14", "Se 2.51 0.57 -2.14"]}, "heaped": {"shape": "a line", "raised_atoms": 1, "distances_between_neighbours_ang": [2.03], "each_atom's_nearest_in_the_slab_ang": ["Se 3.87", "Se 2.71, Se 2.72, Se 2.81"], "heights_over_the_clean_slab's_highest_atom_but_H_ang": [3.56, 1.96], "largest_move_of_a_slab_atom_but_H_ang": 0.04, "bader_charge_e": 0.47, "atoms'_Hirshfeld_moments_muB": [2.0, 0.0], "moment_of_the_cell_muB": 2.0, "highest_filled_and_lowest_empty_level_on_the_mesh_from_the_vacuum_eV": [-4.04, -3.49], "binding_within_the_cluster_lifted_off_and_frozen_eV": 3.58, "binding_of_that_frozen_cluster_to_the_slab_eV": 1.34, "distance_to_its_periodic_image_ang": 12.2, "atoms_from_its_middle_ang": ["Nb -0.57 -0.25 0.80", "Nb 0.57 0.25 -0.80"], "nearest_slab_atoms_ang": ["Se -1.04 1.24 -2.74", "Se 0.63 -1.66 -2.74", "Se 2.33 1.26 -2.75"]}}, "states_in_HSE06+D3(BJ)": {"flat": {"moment_of_the_cell_muB": 0.0, "highest_filled_and_lowest_empty_level_on_the_mesh_from_the_vacuum_eV": [-3.83, -3.06]}, "heaped": {"moment_of_the_cell_muB": 2.0, "highest_filled_and_lowest_empty_level_on_the_mesh_from_the_vacuum_eV": [-4.19, -3.29]}, "clean slab": {"band_edges_from_the_vacuum_on_a_3x3_mesh_through_Gamma_eV": [-5.48, -3.44]}, "D3's_part_of_heaped_less_flat_which_can_jump_with_coordination_eV": 0.23}, "lone_adatom": {"binding_against_the_free_atom_eV": {"r²SCAN+rVV10": 1.68, "HSE06+D3(BJ)": 1.94}, "in_r²SCAN+rVV10": {"each_atom's_nearest_in_the_slab_ang": ["Se 2.54, Se 2.54, Se 2.54"], "heights_over_the_clean_slab's_highest_atom_but_H_ang": [1.59], "largest_move_of_a_slab_atom_but_H_ang": 0.15, "bader_charge_e": 0.77, "atoms'_Hirshfeld_moments_muB": [3.1], "moment_of_the_cell_muB": 5.0, "highest_filled_and_lowest_empty_level_on_the_mesh_from_the_vacuum_eV": [-3.89, -3.19]}}, "free_atom's_unpaired_electrons": {"r²SCAN+rVV10": 5.0, "PBEsol": 5.0, "rev-vdW-DF2": 5.0, "HSE06+D3(BJ)": 5.0}, "bulk_metal_cohesive_energy_eV": {"r²SCAN+rVV10": 6.76, "PBEsol": 7.7, "rev-vdW-DF2": 7.34}, "clean_slab_in_r²SCAN+rVV10": {"band_edges_from_the_vacuum_on_a_3x3_mesh_through_Gamma_eV": [-5.35, -3.64]}, "notes_on_the_results": {"doubts": ["The lone adatom is only metastable. A separate search found one that stretches or opens a bond of the surface, and is more strongly bound by 2.07 eV in r²SCAN+rVV10 (55% of its binding).", "The program questioned the state or energy of the free atom in PBEsol (fractionally_occupied_shell) and the free atom in rev-vdW-DF2 (fractionally_occupied_shell)."]}, "run_times": ["relaxations with a learned potential, and not DFT, 5 runs (49 to 50 atoms): 1 to 9 s each on one shared H100.", "search for a cluster's structures on the learned potential PET-MAD-S v1.6.0, 2 runs (49 to 50 atoms): 125 to 155 s each on 8 vCPUs (AMD EPYC).", "search for a cluster's structures on the learned potential PET-OMat-S v1.0.0, 2 runs (49 to 50 atoms): 138 to 149 s each on 8 vCPUs (AMD EPYC, Intel Xeon).", "r²SCAN+rVV10 points of a first look at a cluster, in the DFT code, 5 runs (49 to 50 atoms): 236 to 1,168 s each on 8 vCPUs (AMD EPYC 9755, Intel Xeon).", "r²SCAN+rVV10 points of a first look at a cluster (first steps chosen on PET-MAD-S v1.6.0, corrected to them), in the DFT code, 8 runs (49 to 50 atoms): 256 to 903 s each on 8 vCPUs (AMD EPYC, AMD EPYC 9755, Intel Xeon).", "r²SCAN+rVV10 points of a first look at a cluster (first steps chosen on PET-OMat-S v1.0.0, corrected to them), in the DFT code, 7 runs (49 to 50 atoms): 341 to 538 s each on 8 vCPUs (AMD EPYC 9755, Intel Xeon).", "r²SCAN+rVV10 points that relax a cluster, in the DFT code, 3 runs (50 atoms): 371 to 384 s each on 8 vCPUs (Intel Xeon).", "r²SCAN+rVV10 points that relax a cluster (first steps chosen on PET-MAD-S v1.6.0, corrected to them), in the DFT code, 3 runs (49 to 50 atoms): 142 to 161 s each on 8 vCPUs (AMD EPYC, AMD EPYC 9755, Intel Xeon).", "r²SCAN+rVV10 points that relax a cluster (first steps chosen on PET-OMat-S v1.0.0, corrected to them), in the DFT code, 4 runs (49 to 50 atoms): 277 to 1,569 s each on 8 vCPUs (Intel Xeon).", "r²SCAN+rVV10 points that relax a cluster, with the search for lower states, in the DFT code (50 atoms): 548 s on 16 vCPUs (AMD EPYC).", "r²SCAN+rVV10 points that relax a cluster, with the search for lower states (first steps chosen on PET-MAD-S v1.6.0, corrected to them), in the DFT code, 3 runs (49 to 50 atoms): 274 to 1,063 s each on 16 vCPUs (Intel Xeon).", "PBEsol points that relax a cluster, with the search for lower states, in the DFT code (50 atoms): 647 s on 16 vCPUs (AMD EPYC 9755).", "rev-vdW-DF2 points that relax a cluster, with the search for lower states, in the DFT code (50 atoms): 392 s on 16 vCPUs (Intel Xeon).", "HSE06+D3(BJ) single point of a cluster on its slab, with the search for lower states, in the DFT code, 3 runs (49 to 50 atoms): 1,746 to 2,031 s each on 32 vCPUs (AMD EPYC).", "r²SCAN+rVV10 single points of a cluster lifted off its slab, with the search for lower states, in the DFT code, 2 runs (2 atoms): 83 to 298 s each on 8 vCPUs (AMD EPYC, Intel Xeon).", "PBEsol points that relax a cluster, with the search for lower states (first steps chosen on PET-MAD-S v1.6.0, corrected to them), in the DFT code, 2 runs (49 to 50 atoms): 193 to 470 s each on 16 vCPUs (AMD EPYC 9755, Intel Xeon).", "rev-vdW-DF2 points that relax a cluster, with the search for lower states (first steps chosen on PET-MAD-S v1.6.0, corrected to them), in the DFT code, 2 runs (49 to 50 atoms): 161 to 215 s each on 16 vCPUs (AMD EPYC, Intel Xeon).", "r²SCAN+rVV10 scan of a sheet's lattice constant in the DFT code (3 atoms): 15 s on 8 vCPUs (AMD EPYC).", "r²SCAN+rVV10 relaxation of a clean slab (48 atoms): 223 s on 16 vCPUs (AMD EPYC).", "test of whether clusters break a slab's bonds, on the learned potential PET-MAD-S v1.6.0 (52 atoms): 98 s on 4 vCPUs (AMD EPYC).", "test of whether clusters break a slab's bonds, on the learned potential PET-OMat-S v1.0.0 (52 atoms): 90 s on 4 vCPUs (AMD EPYC).", "drawing of a cluster's random starts, 14 runs (49 to 54 atoms): 2 to 6 s each on 4 vCPUs (AMD EPYC, Intel Xeon).", "PBEsol scan of a sheet's lattice constant in the DFT code (3 atoms): 18 s on 8 vCPUs (AMD EPYC).", "PBEsol relaxation of a clean slab, 2 runs (48 atoms): 10 to 51 s each on 16 vCPUs (AMD EPYC).", "rev-vdW-DF2 scan of a sheet's lattice constant in the DFT code (3 atoms): 22 s on 8 vCPUs (AMD EPYC).", "rev-vdW-DF2 relaxation of a clean slab, 2 runs (48 atoms): 14 to 85 s each on 16 vCPUs (AMD EPYC).", "r²SCAN+rVV10 single point of a clean slab, with the search for lower states, in the DFT code (48 atoms): 201 s on 16 vCPUs (AMD EPYC).", "r²SCAN+rVV10 states of a free atom in the DFT code (1 atoms): 89 s on 8 vCPUs (AMD EPYC).", "r²SCAN+rVV10 relaxation of a bulk metal in the DFT code (1 atoms): 10 s on 8 vCPUs (AMD EPYC).", "r²SCAN+rVV10 single point of a clean slab, for its band edges, in the DFT code (48 atoms): 7 s on one H200.", "PBEsol single point of a clean slab, with the search for lower states, in the DFT code (48 atoms): 54 s on 16 vCPUs (AMD EPYC).", "PBEsol states of a free atom in the DFT code (1 atoms): 28 s on 8 vCPUs (AMD EPYC).", "PBEsol relaxation of a bulk metal in the DFT code (1 atoms): 8 s on 8 vCPUs (AMD EPYC).", "rev-vdW-DF2 single point of a clean slab, with the search for lower states, in the DFT code (48 atoms): 63 s on 16 vCPUs (AMD EPYC).", "rev-vdW-DF2 states of a free atom in the DFT code (1 atoms): 267 s on 8 vCPUs (AMD EPYC).", "rev-vdW-DF2 relaxation of a bulk metal in the DFT code (1 atoms): 9 s on 8 vCPUs (AMD EPYC).", "HSE06+D3(BJ) single point of a clean slab, with the search for lower states, in the DFT code (48 atoms): 40 s on one H200.", "HSE06+D3(BJ) states of a free atom in the DFT code (1 atoms): 329 s on 8 vCPUs (AMD EPYC 9755).", "HSE06+D3(BJ) single point of a clean slab, for its band edges, in the DFT code (48 atoms): 12 s on one H200."]}